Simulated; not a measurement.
{"series": "Adsorption of compounds of Al on bare monoclinic WO₃(001)", "what_changes": "the ligands", "about": "These values are gathered from the members' own records, and the series may have further members that aren't given here. A pair of members is compared in the methods that have both. The methods disagree on it if two put it in opposite orders, each by more than any stated margin, and it's otherwise too close to tell if one is within that margin. Signs are counted likewise. A percentage is null where the mean size is within the margin. Agreement between methods doesn't show that they're right.", "quantities": [{"quantity": "adsorption energy, in eV", "methods_and_checks": ["Plane-wave PAW DFT, with one adsorbate in a periodic slab's cell. A learned potential proposed the poses, r²SCAN+rVV10 relaxed the best, and the other functionals took its lowest structure, which they relaxed again on metals and left as it was elsewhere, so another form may be lower in them. Each value is for the lowest structure found in which the adsorbate stays whole, counted from the clean slab and the free adsorbate, and is negative for binding. A member that reacted in every start, or in effect in its lowest structure, is missing. Reactions weren't searched for and no barrier was calculated, so a member with no remark on a lower product may be only metastable too. Members can also differ in their cell, as each one's coverage shows, and unlike surfaces in their slab's thickness and in how fully they're ended."], "members": [{"member": "AlCl3", "note": "0.9 per nm²; Al bonded to the surface's O at 1.78 Å; counted from the monomer, though its vapour can be largely dimers; its class is unchecked against measurements", "r²SCAN+rVV10": -2.12, "rev-vdW-DF2": -1.76, "RPBE-D3": -1.37, "HSE06-D3": -2.0, "ωB97M-V": -2.04}, {"member": "AlMe2Cl", "note": "0.9 per nm²; Al bonded to the surface's O at 1.86 Å; counted from the monomer, though its vapour can be largely dimers; the search also met a lower product of a reaction, at -2.68 eV in r²SCAN+rVV10; that product may have a partly filled band, so its energy may depend more than usual on the coverage; its class is unchecked against measurements; its own record has a doubt", "r²SCAN+rVV10": -1.79, "rev-vdW-DF2": -1.54, "RPBE-D3": -1.13, "HSE06-D3": -1.58, "ωB97M-V": -1.66}, {"member": "AlMe3", "note": "0.9 per nm²; Al bonded to the surface's O at 1.92 Å; counted from the monomer, though its vapour can be largely dimers; the search also met a lower product of a reaction, at -2.56 eV in r²SCAN+rVV10; that product may have a partly filled band, so its energy may depend more than usual on the coverage; its class is unchecked against measurements; its own record has a doubt", "r²SCAN+rVV10": -1.28, "rev-vdW-DF2": -1.02, "RPBE-D3": -0.87, "HSE06-D3": -1.09}], "agreement": {"margin": 0.05, "all methods": {"on_each_member's_sign": {"agree": 3, "disagree": 0}, "on_each_pair's_order": {"agree": 3, "disagree": 0}}, "rev-vdW-DF2 against r²SCAN+rVV10": {"on_each_member's_sign": {"agree": 3, "disagree": 0}, "on_each_pair's_order": {"agree": 3, "disagree": 0}, "mean_difference": 0.29, "mean_absolute_difference_as_percent_of_the_mean_size": 16.8, "mean_absolute_difference_in_changes_between_members_as_percent_of_their_mean_size": 13.1}, "RPBE-D3 against r²SCAN+rVV10": {"on_each_member's_sign": {"agree": 3, "disagree": 0}, "on_each_pair's_order": {"agree": 3, "disagree": 0}, "mean_difference": 0.607, "mean_absolute_difference_as_percent_of_the_mean_size": 35.1, "mean_absolute_difference_in_changes_between_members_as_percent_of_their_mean_size": 40.5}, "HSE06-D3 against r²SCAN+rVV10": {"on_each_member's_sign": {"agree": 3, "disagree": 0}, "on_each_pair's_order": {"agree": 3, "disagree": 0}, "mean_difference": 0.173, "mean_absolute_difference_as_percent_of_the_mean_size": 10.0, "mean_absolute_difference_in_changes_between_members_as_percent_of_their_mean_size": 10.7}, "ωB97M-V against r²SCAN+rVV10": {"on_each_member's_sign": {"agree": 2, "disagree": 0}, "on_each_pair's_order": {"agree": 1, "disagree": 0}, "mean_difference": 0.105, "mean_absolute_difference_as_percent_of_the_mean_size": 5.4, "mean_absolute_difference_in_changes_between_members_as_percent_of_their_mean_size": 15.2}}}]}